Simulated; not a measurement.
{"formula": "Fr2TlInCl6", "space_group": "Fm-3m", "property": "Bader charges", "method": {"name": "r²SCAN+rVV10, with Bader's analysis of the density", "program": "our DFT code", "known_error": "In our tests on over 100 crystals, our DFT code's and VASP's mean charges of an element differed by 0.01 e in the median, and by about 0.3 e at most, in perchlorates, where our DFT code's match a calculation with all the electrons."}, "notes": ["A Bader charge is not an oxidation state: in a salt it's usually smaller, and in an alloy it also counts how the atoms share the space.", "Our own script averages the atoms' charges, and gives any maximum of the density on a bond between two like atoms of a non-metal or metalloid to those atoms.", "The values leave out spin–orbit coupling.", "The remaining notes are on the crystal's structure and ground state.", "Nearly all the compounds of Fr from which the hull is built are copies of like elements' compounds, so a missing competing phase is likelier than usual.", "Without spin–orbit coupling, the gap in r²SCAN+rVV10 of a halide of Tl or Pb is typically about 10% too narrow."], "values": {"mean_charges_e": {"Fr": 0.9, "Tl": 0.76, "In": 1.73, "Cl": -0.72}, "mean_basin_volumes_Å3": {"Fr": 45.6, "Tl": 28.2, "In": 13.4, "Cl": 33.4}}, "structure": {"cell": {"a": 11.016}, "sites": [["Fr", "8c", 0.25, 0.25, 0.25], ["Tl", "4a", 0, 0, 0], ["In", "4b", 0.5, 0.5, 0.5], ["Cl", "24e", 0.2714, 0, 0]], "relaxed_in": "r²SCAN+rVV10", "starting_structure": "a guess, made by putting other elements into another crystal's structure, with its cell estimated from like compounds, by learned potentials and a fit to DFT's volumes"}, "ground_state": {"method": "r²SCAN+rVV10", "program": "our DFT code", "energy_above_hull_meV_per_atom": 1, "magnetic_order": "none"}, "run_times": {"this_property": ["Our DFT code, r²SCAN+rVV10 single point with Bader charges (10 atoms, 5×5×5 k-mesh): 31 s on 4 vCPUs (Intel Xeon)."]}}